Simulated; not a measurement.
{"reaction": "Al(CH3)Cl2 + HCl → AlCl3 + CH4", "what": "Protolysis in the gas: the Cl of HCl takes the place of CH3 on Al, and that leaves with its H.", "about": "One reaction of two uncharged molecules in the gas. The first is a precursor for atomic layer or chemical vapour deposition, a fragment of one or the product of its earlier exchanges, and the other a co-reactant, etchant, by-product or radical that it may meet. Such reactions run where doses overlap, and are only analogues of those on a surface. The reaction was listed by rule, so the same pair may react faster in another way, and its molecules may never have been made. Each is taken as a monomer, though some, such as BH3 and many of Al's, dimerise. Formulas show which atoms are joined, and no multiple bonds.", "method": {"program": "PySCF 2.15.1, in Gaussian basis sets with density fitting. Elements beyond Kr have scalar-relativistic core potentials, and lighter ones no relativity.", "search": "The learned potential OrbMol-v2 searched each molecule's shapes, conformers and spins. It sought the path from random guesses with the bonds half made, and by drawing the free molecules together, and followed each saddle down on both sides. Isomers of one complex are taken to interconvert freely.", "structures": "The lowest few forms of each molecule and the lowest path's saddles were relaxed in ωB97X-D3(BJ), in def2-TZVP with def2-SVP on C and H. So were that path's intermediates, and the reactants' complex and the deepest one where the potential binds them by over 34 kJ/mol, in one whole spin. That functional also gave the harmonic vibrations (by finite differences), the dipoles, the Mayer bond orders and the Hirshfeld charges, whose free atoms are spherical, spin-restricted Hartree–Fock ones.", "energies": "Single points on those structures in def2-TZVPD, with no counterpoise correction. ωB97M-V is the main method, and each molecule has the spin that is lowest in it. Open shells are unrestricted, and so is a singlet saddle, pair's complex or molecule with a partly filled d shell, where ωB97X-D3(BJ) finds that lower. Those states were tested for stability only in that functional, from which the others start. The d⁰ molecules of Cr, Ru and Os were tested too, unless a doubt says otherwise, but are taken as open shells only where all four functionals prefer that by 8 kJ/mol or more, since exact exchange favours it. Other singlet molecules are restricted and untested. r²SCAN has no exact exchange, and usually puts barriers too low. Spin–orbit coupling is left out, but for the levels of free O, OH and halogen atoms, which are from separate first-order PBE0 runs in our DFT code.", "CCSD(T)": "On restricted Hartree–Fock orbitals with a frozen core, in def2-TZVPP, plus MP2's change on going to def2-QZVPP. It isn't extrapolated to a complete basis. Transition metals' outer s and p shells, and the d shells of Ga to Br and In to I, are correlated in these valence bases with no counterpoise correction, which overbinds their saddles and complexes (by up to 26 kJ/mol, or 39%, in a few tests in MP2).", "thermal_terms": "Ideal gases at 1 bar, of rigid rotors with unscaled harmonic vibrations, each in one conformer. The entropy of modes under about 100 cm⁻¹ is damped by Grimme's formula. All the methods share these terms.", "rates": "Transition-state theory from the free reactants over each saddle, with Eckart's tunnelling. That is in series with their meeting, as hard spheres 5 Å across, and with the products' parting, by detailed balance with such a meeting (or for a single product, with its falling apart at kT/h). They're forward rates, in the limit of high pressure, with any complex in a steady state. An error of 10 kJ/mol changes one eightfold at 300 °C. The shared entropies' error can be tenfold too, and isn't in the spread."}, "known_errors": ["Against measurements on small molecules, ωB97M-V missed three of our five marks. Its reaction enthalpies are off by 7 kJ/mol on average (8%) in 27 cases with no transition metal, which passed, and by 20 (24%) in 14 with one, which missed. Its 16 rates of abstraction are off threefold on average, which passed. Its 12 other rates are off twentyfold, and their changes between like cases by 106%, which missed. The worst are its only two of transition metals: Ti(NMe2)4 with NH3 is ten million times too slow, for no known reason, and Fe(CO)4 with H2, which changes spin, 20,000 times too fast. Its 20 activation energies are off by 7 kJ/mol (42%), which missed. In that order CCSD(T), which lacks that Ti case, is off by 6%, 16%, elevenfold, eightfold and 21%. Four more cases have no calculated rate. Nearly all the rates are of silanes and germanes, and none is of Mo, W, Ru, Rh or Ir, nor of an exchange between centres, a silylation, an addition to an oxo or a transfer of O.", "In 47 random cases with a rate, most of them small, a separate search from other random starts gave one over ten times higher in 1 (2%), by 300,000 times, and over ten times lower in 2.", "DFT refines only the potential's lowest saddle for a stage, unless that fails. "], "molecules": {"Al(CH3)Cl2": {"spin": "singlet", "reacting_bonds": ["Al–C 1.93 Å, order 1.13"], "charges_e": ["Al +0.56"], "dipole_D": 2.13, "symmetry_number": 2}, "HCl": {"spin": "singlet", "reacting_bonds": ["H–Cl 1.28 Å, order 0.99"], "dipole_D": 1.26, "symmetry_number": 1}, "AlCl3": {"spin": "singlet", "reacting_bonds": ["Al–Cl 2.07 Å, order 1.27"], "charges_e": ["Al +0.54"], "dipole_D": 0.0, "symmetry_number": 6}, "CH4": {"spin": "singlet", "reacting_bonds": ["H–C 1.10 Å, order 1.00"], "dipole_D": 0.0, "symmetry_number": 12}}, "reaction_enthalpy_at_298_K_kJ_mol": {"ωB97M-V": -137.2, "PW6B95-D3(BJ)": -141.2, "PBE0-D3(BJ)": -136.5, "r²SCAN-D4": -143.1, "CCSD(T)": -140.7, "range": "6.6 kJ/mol, 5% of their mean size", "signs": "agree"}, "of_which_zero_point_kJ_mol": 10.2, "reaction_entropy_at_298_K_J_mol_K": -23.9, "ωB97M-V_reaction_free_energy_at_1_bar_kJ_mol": {"100 °C": -128.6, "200 °C": -126.3, "300 °C": -123.9, "400 °C": -121.4}, "paths": [{"whole_spin": "singlet", "tries": 192, "path": "The lowest found. A lower one may exist.", "stages": [{"saddle_between": "the reactants' complex and the products' complex, by descents in DFT", "imaginary_mode_cm-1": "843i", "enthalpy_over_the_free_reactants_at_298_K_kJ_mol": {"ωB97M-V": 14.8, "PW6B95-D3(BJ)": 10.3, "PBE0-D3(BJ)": -1.0, "r²SCAN-D4": -6.6, "CCSD(T)": 19.4, "range": "26.0 kJ/mol, 250% of their mean size", "signs": "differ"}, "of_which_zero_point_kJ_mol": 0.9, "entropy_at_298_K_J_mol_K": -147.5, "parting": ["Al–C 2.01 Å, order 0.86", "H–Cl 1.44 Å, order 0.60"], "forming": ["Al–Cl 2.36 Å, order 0.59", "H–C 1.63 Å, order 0.22"], "charge_on_the_first_reactants_atoms_e": -0.09, "structure_Å": "Al 0.00 0.00 0.00; C -0.83 1.56 -0.98; H -1.76 1.65 -0.38; H -1.08 1.21 -1.99; H -0.47 2.60 -1.07; Cl 0.05 -1.78 -1.09; Cl -0.40 -0.09 2.05; Cl 2.06 1.12 -0.26; H 0.78 1.62 -0.69"}], "lowest_complexes_found": [{"what": "the reactants' complex", "enthalpy_over_the_free_reactants_at_298_K_kJ_mol": {"ωB97M-V": -30.1, "PW6B95-D3(BJ)": -29.6, "PBE0-D3(BJ)": -31.4, "r²SCAN-D4": -30.9, "range": "1.8 kJ/mol, 6% of their mean size", "signs": "agree"}, "entropy_at_298_K_J_mol_K": -117.2, "parting": ["Al–C 1.93 Å, order 1.12", "H–Cl 1.29 Å, order 0.93"], "forming": ["Al–Cl 2.58 Å, order 0.35", "H–C 4.05 Å, order 0.00"], "charge_on_the_first_reactants_atoms_e": -0.23}]}], "rates": {"°C": [100, 200, 300, 400], "log10_rate_constant_cm3_per_molecule_and_s": {"ωB97M-V": [-16.0, -15.5, -15.1, -14.8], "PW6B95-D3(BJ)": [-15.4, -15.0, -14.7, -14.4], "PBE0-D3(BJ)": [-13.9, -13.8, -13.7, -13.6], "r²SCAN-D4": [-13.2, -13.2, -13.2, -13.2], "CCSD(T)": [-16.6, -16.0, -15.5, -15.1], "range": [3.4, 2.8, 2.3, 1.9]}, "ωB97M-V_log10_chance_per_collision": [-6.6, -6.1, -5.8, -5.5], "ωB97M-V_limited_at_300_°C_by": "a saddle", "ωB97M-V_tunnelling_factor_at_the_highest_saddle": [1.6, 1.3, 1.2, 1.1]}, "run_times": ["search over shapes, conformers and spins, with the learned potential OrbMol-v2, 4 runs (2 to 7 atoms): 9 to 21 s each on 4 vCPUs (AMD EPYC, Intel Xeon).", "ωB97X-D3(BJ) relaxations and vibrations, and single points in four functionals, in PySCF, 4 runs (2 to 7 atoms): 8 to 96 s each on 4 vCPUs (AMD EPYC).", "search for a reaction's path, with the learned potential OrbMol-v2, 2 runs (9 atoms): 120 to 203 s each on 16 vCPUs (Intel Xeon).", "ωB97X-D3(BJ) saddle search and vibrations, and single points in four functionals, in PySCF (9 atoms): 1,378 s on 8 vCPUs (AMD EPYC).", "ωB97X-D3(BJ) relaxation of a complex, its vibrations, and single points in four functionals, in PySCF (9 atoms): 254 s on 8 vCPUs (Intel Xeon).", "CCSD(T) in a triple-zeta basis, and MP2 in that and a quadruple-zeta one, in PySCF, 2 runs (7 to 9 atoms): 114 to 467 s each on 8 vCPUs (AMD EPYC).", "CCSD(T) in a triple-zeta basis, and MP2 in that and a quadruple-zeta one, in PySCF, 3 runs (2 to 5 atoms): 4 to 81 s each on 4 vCPUs (AMD EPYC)."]}